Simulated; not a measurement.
{"formula": "Pd6ZnAs", "space_group": "P4/mmm", "property": "Bader charges", "method": {"name": "r²SCAN, with Bader's analysis of the density", "program": "our DFT code", "known_error": "In our tests on over 100 crystals, our DFT code's and VASP's mean charges of an element differed by 0.01 e in the median, and by about 0.3 e at most, in perchlorates, where our DFT code's match a calculation with all the electrons."}, "notes": ["Sites are numbered by element in the order of the structure's list, and are given only where an element's atoms differ by 0.05 e or more.", "A Bader charge is not an oxidation state: in a salt it's usually smaller, and in an alloy it also counts how the atoms share the space.", "Our own script averages the atoms' charges, and gives any maximum of the density on a bond between two like atoms of a non-metal or metalloid to those atoms.", "Electrons between the atoms, as in an electride, count as an atom's unless the density has a maximum there."], "values": {"mean_charges_e": {"Pd": -0.13, "Zn": 0.57, "As": 0.21}, "charges_of_unlike_sites_e": {"Pd1": -0.19, "Pd2": -0.07, "Pd3": -0.13}, "mean_basin_volumes_Å3": {"Pd": 15.3, "Zn": 11.3, "As": 15.0}}, "structure": {"cell": {"a": 3.877, "c": 7.87}, "sites": [["Pd", "1a", 0, 0, 0], ["Pd", "1b", 0, 0, 0.5], ["Pd", "4i", 0, 0.5, 0.2488], ["Zn", "1c", 0.5, 0.5, 0], ["As", "1d", 0.5, 0.5, 0.5]], "relaxed_in": "r²SCAN", "starting_structure": "a guess, made by putting other elements into a structure that a learned potential had relaxed, and scaling its cell"}, "ground_state": {"method": "r²SCAN", "program": "our DFT code", "energy_above_hull_meV_per_atom": 101, "magnetic_order": "none"}, "run_times": {"this_property": ["Our DFT code, r²SCAN single point with Bader charges (8 atoms, 810 k-points): 26 s on 4 vCPUs (AMD EPYC)."]}}